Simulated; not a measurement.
{"material": "Im-3m Mo(110) on C2/c Ta₂O₅(110)", "family": "metals on semiconductors and insulators", "design": {"substrate": "Ta2O5", "film": "Mo", "fit": 1}, "method": "One abrupt interface between two stoichiometric slabs in vacuum, at 0 K, with the film strained to the substrate. Indices are on the axes of each space group's standard setting. Each crystal was relaxed beforehand in r²SCAN+rVV10 in VASP. The learned potential PET-MAD ranked its faces and endings, and with D3 chose the arrangement, and but for magnetic metals and some other magnets set the film's thinning and inner displacements and each slab's far face, which DFT holds as they are. r²SCAN+rVV10 in our DFT code (PAW, 480 eV, dipole correction) relaxed up to 6 Å on each side of the interface, and the same atoms of each slab alone, for up to three pairs of endings. The values are those of the pair with the highest work of separation less the cost of its two cuts, which is the potential's less what the bare slabs gain in DFT. Band edges are those of the unstrained bulk crystals in HSE06, plus any spin–orbit shift from r²SCAN in VASP, lined up by the atoms' potentials in each slab's middle, and followed to the interface along any field there.", "check_against_measurements": {"summary": "The barriers were compared with published measurements on 249 pairs, whatever face was measured and with a pair's two barriers related by its measured gap, and were 0.45 eV off for electrons and 0.53 for holes (root mean square), with the largest misses on wide gaps. Their differences between two substrates under one metal beat predicting none, though for electrons only narrowly without the gaps of over 5 eV, but those between two metals on one substrate didn't: they were 0.44 eV off against 0.38, though 70% of those measured at 0.2 eV or more had the right sign. The works were compared with those of 62 pairs, mostly from liquid drops on ceramics or glass and then raised by 28% (the median by which the solid metals' calculated surface energies exceed their liquids' measured surface tensions), and were 0.76 J/m² too high on average, most of all on nitrides, SiC and diamond, and their differences were worse than predicting none (1.04 against 0.54 J/m²). The dipole is unchecked. Where two metals' barriers were calculated to differ by 0.65 eV or more, the measured difference was typically a third of that, so a ranking of metals is the calculation's, and may not hold in real contacts. The 25 electron barriers that were calculated at 0.6 eV or less, with 1.5 eV or more for holes, were 0.5 eV too low on average. About a fifth of the library was added after this comparison: most of its magnets, ordered alloys and semimetals, every crystal of over 24 atoms, and those with Pr, Nd or a noble gas. Eleven electron barriers with those metals, seven of them Cr's, were then 0.77 eV off, or 0.43 without Cr on BN, which was 2.2 eV too low. Three more were stopped unfinished.", "properties": {"electron barrier": {"bar": "missed, with an error in a change of substrate of 0.63 eV, against a bar of 0.40 and 1.31 for predicting no change", "least_change_taken_as_resolved": "0.65 eV"}, "hole barrier": {"bar": "missed, with an error in a change of substrate of 0.80 eV, against a bar of 0.40 and 1.71 for predicting no change", "least_change_taken_as_resolved": "0.8 eV"}}, "failed": {"a barrier's change between two metals on one substrate": "an error of 0.44 eV, against a bar of 0.40 and 0.38 for predicting no change", "work of separation": "an error in a change of 1.04 J/m², against a bar of 0.45 and 0.54 for predicting no change"}}, "warnings": ["This is the B form of Ta₂O₅, which is made under pressure, and not the form of usual films.", "Nothing tests how far the two crystals would react in time, or whether this interface could be grown. Other faces, endings or oxygen contents can give very different values."], "caution": "Some of these results are doubtful; see the notes after them.", "substrate": {"formula": "Ta2O5", "space_group": "C2/c", "lattice_lengths_A": [12.798, 4.838, 5.511], "face": "(110)", "cells_in_the_ending": 1, "outer_planes_before_relaxing": "TaO₂, O₂ at 1.0 Å, TaO at 1.4 Å, TaO at 2.2 Å", "on_the_relaxed_bare_face": "each element's outermost atom lies at a depth of 0.0 Å for O and 0.6 Å for Ta", "hse06_gap_eV": 4.69, "r2scan_rvv10_gap_without_spin_orbit_coupling_eV": 3.68, "spin_orbit_coupling_included": true, "bare_ionisation_energy_eV": 7.62, "bare_electron_affinity_eV": 2.94}, "film": {"formula": "Mo", "space_group": "Im-3m", "lattice_lengths_A": [3.149, 3.149, 3.149], "face": "(110)", "cells_in_the_ending": 1, "outer_planes_before_relaxing": "Mo, Mo at 2.2 Å", "note": "The lattice lengths are the unstrained crystal's, and the bare levels the strained film's.", "bare_work_function_eV": 4.59}, "fit": "10 cells of Mo(110) on 2 of Ta₂O₅(110), with [1-1-1] along [001], in 73.3 Å² and 172 atoms; the film is strained by +4.6% and +0.0% in the plane and −1.8% along its normal", "values": {"electron_barrier_eV": 0.71, "hole_barrier_eV": 3.97, "work_of_separation_J_per_m2": 1.63, "shortest_distance_across_A": 2.21, "interface_dipole_eV": 0.93}, "standard_errors": {}, "definitions": {"electron_barrier_eV": "The substrate's conduction edge less the Fermi level.", "hole_barrier_eV": "The Fermi level less the substrate's valence edge.", "work_of_separation_J_per_m2": "The energy to part the interface into two relaxed slabs, with the film still strained.", "shortest_distance_across_A": "The shortest distance between an atom of the substrate and one of the film.", "interface_dipole_eV": "How far joining raises the film's levels against the substrate's, from where a common vacuum level puts them."}, "search": ["the learned potential PET-MAD, with D3's dispersion, relaxed 32 placings, and has a work of separation of 1.61 J/m² for this one", "Ta₂O₅ ends, before relaxing and in one cell of its face, in TaO₂, O₂ at 1.0 Å, TaO at 1.4 Å, TaO at 2.2 Å"], "other_endings": [], "bonding": "shortest distance across 2.21 Å (Mo–O, the film's atom first); contacts within 1.17 times their covalent radii and 0.7 Å of both atoms' shortest: Mo–O 10.9 per nm² at 2.21–2.38 Å, Mo–Ta 4.1 per nm² at 2.52–3.02 Å", "structure": {"cell_A": [[5.511, 0.0, 0.0], [2.341, 13.31, 0.0], [0.0, 0.0, 43.2]], "symbols": "O Ta O O O Ta O O Ta O O O Ta O O Ta O O O Ta O O Ta O O O Ta O O Ta O O O Ta O O Ta O O O Ta O O Ta O O O Ta O O Ta O O O Ta O O Ta O O O Ta O O Ta O O O Ta O O Ta O O O Ta O O Ta O O O Ta O O Ta O O O Ta O O Ta O O O Ta O O Ta O O O Ta O O Ta O O O Ta O Mo Mo Mo Mo Mo Mo Mo Mo Mo Mo Mo Mo Mo Mo Mo Mo Mo Mo Mo Mo Mo Mo Mo Mo Mo Mo Mo Mo Mo Mo Mo Mo Mo Mo Mo Mo Mo Mo Mo Mo Mo Mo Mo Mo Mo Mo Mo Mo Mo Mo Mo Mo Mo Mo Mo Mo Mo Mo Mo Mo", "substrate_atoms": 112, "positions_from_the_learned_potential_A": [[6.58, 6.51, 6.72], [2.14, 1.62, 7.37], [2.09, 3.45, 6.85], [5.14, 3.93, 7.77], [0.43, 1.41, 7.87], [1.29, 5.0, 7.96], [3.34, 1.76, 8.73], [2.85, 5.63, 8.81], [4.98, 2.69, 9.19], [5.65, 5.96, 9.29], [1.29, 3.52, 9.62], [4.01, 3.86, 10.35], [4.09, 6.01, 10.33], [5.4, 1.19, 10.43], [2.56, 1.56, 11.35], [2.2, 3.44, 11.4], [2.3, 5.55, 11.45], [5.05, 5.79, 12.13], [0.66, 3.41, 12.39], [2.91, 0.2, 12.62], [3.41, 3.61, 12.9], [4.44, 0.91, 13.37], [4.94, 4.32, 13.65], [1.68, 1.1, 13.88], [1.22, 5.38, 14.14], [3.98, 5.64, 14.79], [5.66, 1.09, 14.91], [5.3, 2.97, 14.96], [2.55, 3.3, 15.82], [2.19, 5.18, 15.87], [3.88, 0.64, 15.99], [1.12, 0.89, 16.64], [6.17, 5.17, 16.9], [2.91, 1.96, 17.12], [3.41, 5.37, 17.41], [4.44, 2.66, 17.88], [4.94, 6.08, 18.16], [1.68, 2.86, 18.38], [2.81, 0.49, 18.64], [5.55, 0.75, 19.33], [5.64, 2.89, 19.36], [5.29, 4.73, 19.47], [2.43, 5.05, 20.48], [3.83, 0.2, 20.32], [3.87, 2.44, 20.51], [1.07, 2.77, 21.21], [2.22, 0.25, 21.35], [2.98, 3.62, 21.71], [4.98, 0.54, 21.91], [4.53, 4.54, 22.19], [1.1, 1.22, 22.51], [2.09, 4.86, 23.33], [2.74, 2.31, 23.12], [5.64, 2.52, 23.9], [5.81, 4.48, 23.58], [5.28, 6.54, 24.06], [4.99, 13.17, 6.72], [6.07, 8.28, 7.37], [6.02, 10.1, 6.85], [3.56, 10.58, 7.77], [4.36, 8.06, 7.87], [5.22, 11.66, 7.96], [1.75, 8.42, 8.73], [6.78, 12.28, 8.81], [3.4, 9.35, 9.19], [4.06, 12.61, 9.29], [5.22, 10.18, 9.62], [2.43, 10.51, 10.35], [2.5, 12.66, 10.33], [3.81, 7.84, 10.43], [6.49, 8.22, 11.35], [6.12, 10.09, 11.4], [6.23, 12.2, 11.45], [3.46, 12.44, 12.13], [4.58, 10.07, 12.39], [1.32, 6.85, 12.62], [1.83, 10.27, 12.9], [2.85, 7.56, 13.37], [3.36, 10.97, 13.65], [5.61, 7.76, 13.88], [5.15, 12.04, 14.14], [2.39, 12.29, 14.79], [4.08, 7.75, 14.91], [3.72, 9.63, 14.96], [6.47, 9.96, 15.82], [6.11, 11.84, 15.87], [2.29, 7.29, 15.99], [5.05, 7.55, 16.64], [4.58, 11.83, 16.9], [6.83, 8.61, 17.12], [7.34, 12.02, 17.41], [2.85, 9.32, 17.88], [3.36, 12.73, 18.16], [5.61, 9.52, 18.38], [6.73, 7.14, 18.64], [3.95, 7.38, 19.34], [4.06, 9.52, 19.36], [3.71, 11.38, 19.46], [6.43, 11.69, 20.3], [2.2, 6.9, 20.38], [2.26, 9.05, 20.46], [4.95, 9.38, 21.18], [6.13, 6.95, 21.43], [6.83, 10.23, 21.64], [3.36, 7.24, 21.96], [2.86, 11.12, 22.25], [4.97, 7.89, 22.63], [5.83, 11.52, 22.86], [6.61, 9.0, 23.11], [4.06, 9.25, 23.98], [4.19, 11.29, 23.56], [3.79, 13.22, 24.03], [1.36, 6.49, 36.48], [2.23, 5.16, 34.43], [1.36, 6.49, 32.22], [2.24, 5.13, 30.05], [1.38, 6.47, 27.83], [2.32, 5.12, 25.7], [2.38, 9.15, 36.48], [3.25, 7.82, 34.43], [2.38, 9.15, 32.22], [3.23, 7.81, 30.08], [2.35, 9.16, 27.89], [3.15, 7.89, 25.76], [3.4, 11.81, 36.48], [4.27, 10.48, 34.43], [3.4, 11.81, 32.22], [4.26, 10.47, 30.08], [3.38, 11.83, 27.89], [4.3, 10.32, 25.93], [2.08, 1.16, 36.48], [5.29, 13.14, 34.43], [2.08, 1.16, 32.22], [5.29, 13.16, 30.05], [2.1, 1.17, 27.78], [5.31, 13.17, 25.75], [3.1, 3.83, 36.48], [3.97, 2.49, 34.43], [3.1, 3.83, 32.22], [3.97, 2.49, 30.03], [3.14, 3.82, 27.8], [4.02, 2.47, 25.57], [4.12, 6.49, 36.48], [4.99, 5.16, 34.43], [4.11, 6.49, 32.22], [4.99, 5.16, 30.06], [4.08, 6.55, 27.9], [4.93, 5.29, 25.84], [5.14, 9.15, 36.48], [6.01, 7.82, 34.43], [5.13, 9.15, 32.22], [6.02, 7.8, 30.08], [5.16, 9.08, 27.94], [6.14, 7.79, 25.72], [6.16, 11.81, 36.48], [7.03, 10.48, 34.43], [6.15, 11.81, 32.22], [7.02, 10.49, 30.08], [6.12, 11.8, 27.87], [6.98, 10.52, 25.82], [4.83, 1.16, 36.48], [2.53, 13.14, 34.43], [4.83, 1.16, 32.22], [2.53, 13.16, 30.04], [4.84, 1.18, 27.75], [2.47, 12.97, 25.76], [5.85, 3.83, 36.48], [1.21, 2.49, 34.43], [5.85, 3.83, 32.22], [1.21, 2.49, 30.04], [5.88, 3.82, 27.84], [1.25, 2.63, 25.76]], "relaxed_positions_A": [[6.58, 6.51, 6.72], [2.14, 1.62, 7.37], [2.09, 3.45, 6.85], [5.14, 3.93, 7.77], [0.43, 1.41, 7.87], [1.29, 5.0, 7.96], [3.34, 1.76, 8.73], [2.85, 5.63, 8.81], [4.98, 2.69, 9.19], [5.65, 5.96, 9.29], [1.29, 3.52, 9.62], [4.01, 3.86, 10.35], [4.09, 6.01, 10.33], [5.4, 1.19, 10.43], [2.56, 1.56, 11.35], [2.2, 3.44, 11.4], [2.3, 5.55, 11.45], [5.05, 5.79, 12.13], [0.66, 3.41, 12.39], [2.91, 0.2, 12.62], [3.41, 3.61, 12.9], [4.44, 0.91, 13.37], [4.94, 4.32, 13.65], [1.68, 1.1, 13.88], [1.22, 5.38, 14.14], [3.98, 5.64, 14.79], [5.66, 1.09, 14.91], [5.3, 2.97, 14.96], [2.55, 3.3, 15.82], [2.19, 5.18, 15.87], [3.88, 0.64, 15.99], [1.12, 0.89, 16.64], [6.17, 5.17, 16.9], [2.91, 1.96, 17.12], [3.41, 5.37, 17.41], [4.44, 2.66, 17.88], [4.94, 6.08, 18.16], [1.68, 2.86, 18.38], [2.81, 0.49, 18.64], [5.56, 0.75, 19.3], [5.65, 2.89, 19.4], [5.29, 4.74, 19.47], [2.43, 5.05, 20.47], [3.84, 0.21, 20.34], [3.87, 2.46, 20.51], [1.05, 2.75, 21.19], [2.22, 0.22, 21.34], [2.96, 3.65, 21.73], [4.99, 0.53, 21.91], [4.5, 4.55, 22.27], [1.12, 1.18, 22.54], [2.04, 4.81, 23.38], [2.73, 2.28, 23.06], [5.67, 2.41, 23.94], [5.77, 4.33, 23.67], [5.25, 6.66, 24.16], [4.99, 13.17, 6.72], [6.07, 8.28, 7.37], [6.02, 10.1, 6.85], [3.56, 10.58, 7.77], [4.36, 8.06, 7.87], [5.22, 11.66, 7.96], [1.75, 8.42, 8.73], [6.78, 12.28, 8.81], [3.4, 9.35, 9.19], [4.06, 12.61, 9.29], [5.22, 10.18, 9.62], [2.43, 10.51, 10.35], [2.5, 12.66, 10.33], [3.81, 7.84, 10.43], [6.49, 8.22, 11.35], [6.12, 10.09, 11.4], [6.23, 12.2, 11.45], [3.46, 12.44, 12.13], [4.58, 10.07, 12.39], [1.32, 6.85, 12.62], [1.83, 10.27, 12.9], [2.85, 7.56, 13.37], [3.36, 10.97, 13.65], [5.61, 7.76, 13.88], [5.15, 12.04, 14.14], [2.39, 12.29, 14.79], [4.08, 7.75, 14.91], [3.72, 9.63, 14.96], [6.47, 9.96, 15.82], [6.11, 11.84, 15.87], [2.29, 7.29, 15.99], [5.05, 7.55, 16.64], [4.58, 11.83, 16.9], [6.83, 8.61, 17.12], [7.34, 12.02, 17.41], [2.85, 9.32, 17.88], [3.36, 12.73, 18.16], [5.61, 9.52, 18.38], [6.73, 7.14, 18.64], [3.97, 7.38, 19.31], [4.07, 9.51, 19.4], [3.71, 11.39, 19.45], [6.44, 11.7, 20.28], [2.19, 6.92, 20.42], [2.27, 9.06, 20.44], [4.96, 9.39, 21.16], [6.14, 6.93, 21.44], [6.83, 10.26, 21.65], [3.39, 7.22, 21.93], [2.87, 11.13, 22.24], [4.98, 7.88, 22.69], [5.84, 11.5, 22.87], [6.64, 8.98, 23.04], [4.1, 9.26, 23.94], [4.19, 11.27, 23.59], [3.81, 13.21, 24.03], [1.43, 6.44, 36.56], [2.3, 5.11, 34.51], [1.43, 6.44, 32.3], [2.3, 5.09, 30.12], [1.43, 6.41, 27.92], [2.35, 5.09, 25.7], [2.45, 9.1, 36.56], [3.32, 7.77, 34.51], [2.44, 9.1, 32.3], [3.31, 7.75, 30.13], [2.42, 9.11, 27.96], [3.19, 7.78, 25.85], [3.47, 11.76, 36.56], [4.34, 10.43, 34.51], [3.46, 11.76, 32.3], [4.33, 10.43, 30.14], [3.43, 11.78, 27.95], [4.37, 10.27, 25.96], [2.15, 1.11, 36.56], [5.36, 13.09, 34.51], [2.14, 1.11, 32.3], [5.34, 13.1, 30.12], [2.18, 1.1, 27.89], [5.36, 13.12, 25.81], [3.16, 3.78, 36.56], [4.03, 2.44, 34.51], [3.16, 3.78, 32.3], [4.04, 2.45, 30.09], [3.2, 3.79, 27.88], [4.07, 2.42, 25.7], [4.18, 6.44, 36.56], [5.05, 5.11, 34.51], [4.18, 6.44, 32.3], [5.05, 5.1, 30.12], [4.14, 6.48, 27.98], [5.0, 5.24, 25.88], [5.2, 9.1, 36.56], [6.07, 7.77, 34.51], [5.2, 9.1, 32.3], [6.08, 7.76, 30.13], [5.23, 9.03, 27.99], [6.22, 7.76, 25.82], [6.22, 11.76, 36.56], [7.09, 10.43, 34.51], [6.22, 11.76, 32.3], [7.09, 10.43, 30.14], [6.2, 11.73, 27.92], [7.06, 10.46, 25.86], [4.9, 1.11, 36.56], [2.6, 13.09, 34.51], [4.9, 1.11, 32.3], [2.59, 13.1, 30.11], [4.88, 1.13, 27.87], [2.52, 12.94, 25.81], [5.92, 3.78, 36.56], [1.28, 2.44, 34.51], [5.92, 3.78, 32.3], [1.28, 2.45, 30.1], [5.95, 3.76, 27.92], [1.34, 2.53, 25.88]], "largest_force_eV_per_A": 0.061}, "notes_on_the_results": {"known_limit": "Against measurements of liquid metals on crystals with a gap, this method's works of separation did worse than predicting no change. They are those of ideal, clean faces, and can be many times the measured ones, above all on diamond, SiC and nitrides. Our DFT code often warns that a k-mesh, which is shifted off Γ, lacks the crystal's symmetry. For 107 bulk crystals with that warning, the HSE06 gaps were within 0.1 eV of VASP's. Its effect on the slabs is untested. "}, "run_times": ["structure search with the learned potential PET-MAD and D3 (172 atoms): 258 s on 16 vCPUs (Intel Xeon).", "r²SCAN+rVV10 potentials and edges of a bulk crystal in our DFT code (14 atoms): 9 s on 16 vCPUs (Intel Xeon).", "HSE06 band edges of a bulk crystal in our DFT code (14 atoms): 10 s on 16 vCPUs (AMD EPYC).", "r²SCAN+rVV10 relaxation of a slab in our DFT code, 3 runs (60 to 172 atoms): 71 to 1,069 s each on 16 vCPUs (Intel Xeon).", "r²SCAN+rVV10 single point of a slab in our DFT code (172 atoms): 313 s on 60 vCPUs (Intel Xeon).", "r²SCAN+rVV10 single point of a slab in our DFT code, 2 runs (60 to 112 atoms): 41 to 179 s each on 16 vCPUs (Intel Xeon)."]}